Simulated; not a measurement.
{"series": "Diffusion of Cu along the (11-22)[1-100] symmetric tilt boundary of metals", "what_changes": "the host", "about": "These values are gathered from the members' own records, and the series may have further members that aren't given here. A pair of members is compared in the methods that have both. The methods disagree on it if two put it in opposite orders, each by more than any stated margin, and it's otherwise too close to tell if one is within that margin. Signs are counted likewise. A percentage is null where the mean size is within the margin. Agreement between methods doesn't show that they're right.", "quantities": [{"quantity": "activation energy in the easiest direction, in eV", "methods_and_checks": [{"for": ["Co (hcp)"], "about": "Each activation energy counts from the lowest state in its own cell, so a boundary that binds the mover can have a higher one than the crystal and still carry more. H, B, C, N and O were made to travel only as interstitials. This sort missed its lab check, of activation energies in metals. Differences between guests in one metal were off by 0.41 eV, or 148% of their measured size. Differences between metals' self-diffusion were off by 0.50 eV, or 54% of their measured size. Most guests' measurements are of the triple product, which includes segregation, and were compared with the route's top over the guest in the perfect crystal. The median of three of our higher-energy boundaries stood for a polycrystal. Each was taken in its easiest direction, though a real polycrystal needs the harder ones too."}, {"for": ["Ru (hcp)"], "about": "r²SCAN forms and saddles in the DFT code, from a learned potential's search, with the other methods as single points on those structures, scaled to their own lattices. They're at 0 K, with one defect in a small periodic cell. Each activation energy counts from the lowest state in its own cell, so a boundary that binds the mover can have a higher one than the crystal and still carry more. H, B, C, N and O were made to travel only as interstitials. This sort missed its lab check, of activation energies in metals. Differences between guests in one metal were off by 0.41 eV, or 148% of their measured size. Differences between metals' self-diffusion were off by 0.50 eV, or 54% of their measured size. Most guests' measurements are of the triple product, which includes segregation, and were compared with the route's top over the guest in the perfect crystal. The median of three of our higher-energy boundaries stood for a polycrystal. Each was taken in its easiest direction, though a real polycrystal needs the harder ones too."}], "members": [{"member": "Co (hcp)"}, {"member": "Ru (hcp)", "r²SCAN": 3.47, "PBEsol": 3.71, "RPBE": 3.22}]}, {"quantity": "segregation energy of the lowest state, in eV (negative where it's bound)", "methods_and_checks": [{"for": ["Co (hcp)"], "about": "Each activation energy counts from the lowest state in its own cell, so a boundary that binds the mover can have a higher one than the crystal and still carry more. H, B, C, N and O were made to travel only as interstitials. This sort missed its lab check, of activation energies in metals. Differences between guests in one metal were off by 0.41 eV, or 148% of their measured size. Differences between metals' self-diffusion were off by 0.50 eV, or 54% of their measured size. Most guests' measurements are of the triple product, which includes segregation, and were compared with the route's top over the guest in the perfect crystal. The median of three of our higher-energy boundaries stood for a polycrystal. Each was taken in its easiest direction, though a real polycrystal needs the harder ones too."}, {"for": ["Ru (hcp)"], "about": "r²SCAN forms and saddles in the DFT code, from a learned potential's search, with the other methods as single points on those structures, scaled to their own lattices. They're at 0 K, with one defect in a small periodic cell. Each activation energy counts from the lowest state in its own cell, so a boundary that binds the mover can have a higher one than the crystal and still carry more. H, B, C, N and O were made to travel only as interstitials. This sort missed its lab check, of activation energies in metals. Differences between guests in one metal were off by 0.41 eV, or 148% of their measured size. Differences between metals' self-diffusion were off by 0.50 eV, or 54% of their measured size. Most guests' measurements are of the triple product, which includes segregation, and were compared with the route's top over the guest in the perfect crystal. The median of three of our higher-energy boundaries stood for a polycrystal. Each was taken in its easiest direction, though a real polycrystal needs the harder ones too."}], "members": [{"member": "Co (hcp)"}, {"member": "Ru (hcp)"}]}, {"quantity": "activation energy in the easiest direction less the perfect crystal's, in eV", "methods_and_checks": [{"for": ["Co (hcp)"], "about": "Each activation energy counts from the lowest state in its own cell, so a boundary that binds the mover can have a higher one than the crystal and still carry more. H, B, C, N and O were made to travel only as interstitials. This sort missed its lab check, of activation energies in metals. Differences between guests in one metal were off by 0.41 eV, or 148% of their measured size. Differences between metals' self-diffusion were off by 0.50 eV, or 54% of their measured size. Most guests' measurements are of the triple product, which includes segregation, and were compared with the route's top over the guest in the perfect crystal. The median of three of our higher-energy boundaries stood for a polycrystal. Each was taken in its easiest direction, though a real polycrystal needs the harder ones too."}, {"for": ["Ru (hcp)"], "about": "r²SCAN forms and saddles in the DFT code, from a learned potential's search, with the other methods as single points on those structures, scaled to their own lattices. They're at 0 K, with one defect in a small periodic cell. Each activation energy counts from the lowest state in its own cell, so a boundary that binds the mover can have a higher one than the crystal and still carry more. H, B, C, N and O were made to travel only as interstitials. This sort missed its lab check, of activation energies in metals. Differences between guests in one metal were off by 0.41 eV, or 148% of their measured size. Differences between metals' self-diffusion were off by 0.50 eV, or 54% of their measured size. Most guests' measurements are of the triple product, which includes segregation, and were compared with the route's top over the guest in the perfect crystal. The median of three of our higher-energy boundaries stood for a polycrystal. Each was taken in its easiest direction, though a real polycrystal needs the harder ones too."}], "members": [{"member": "Co (hcp)"}, {"member": "Ru (hcp)", "r²SCAN": -1.28, "PBEsol": -1.31, "RPBE": -1.21}]}, {"quantity": "activation energy of that mover's dilute flux in the easiest direction less the perfect crystal's, in eV (with the segregation energy counted)", "methods_and_checks": [{"for": ["Co (hcp)"], "about": "Each activation energy counts from the lowest state in its own cell, so a boundary that binds the mover can have a higher one than the crystal and still carry more. H, B, C, N and O were made to travel only as interstitials. This sort missed its lab check, of activation energies in metals. Differences between guests in one metal were off by 0.41 eV, or 148% of their measured size. Differences between metals' self-diffusion were off by 0.50 eV, or 54% of their measured size. Most guests' measurements are of the triple product, which includes segregation, and were compared with the route's top over the guest in the perfect crystal. The median of three of our higher-energy boundaries stood for a polycrystal. Each was taken in its easiest direction, though a real polycrystal needs the harder ones too."}, {"for": ["Ru (hcp)"], "about": "r²SCAN forms and saddles in the DFT code, from a learned potential's search, with the other methods as single points on those structures, scaled to their own lattices. They're at 0 K, with one defect in a small periodic cell. Each activation energy counts from the lowest state in its own cell, so a boundary that binds the mover can have a higher one than the crystal and still carry more. H, B, C, N and O were made to travel only as interstitials. This sort missed its lab check, of activation energies in metals. Differences between guests in one metal were off by 0.41 eV, or 148% of their measured size. Differences between metals' self-diffusion were off by 0.50 eV, or 54% of their measured size. Most guests' measurements are of the triple product, which includes segregation, and were compared with the route's top over the guest in the perfect crystal. The median of three of our higher-energy boundaries stood for a polycrystal. Each was taken in its easiest direction, though a real polycrystal needs the harder ones too."}], "members": [{"member": "Co (hcp)"}, {"member": "Ru (hcp)", "r²SCAN": -1.53, "PBEsol": -1.58, "RPBE": -1.45}]}]}